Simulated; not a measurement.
{"formula": "Fr2LiGdI6", "space_group": "Fm-3m", "property": "magnetic ground state among collinear orders", "method": {"name": "r²SCAN+rVV10", "program": "dft", "known_error": "On compounds whose moments are Gd's in our tests, it told rightly whether a magnet has a net moment or is an antiferromagnet in 74 of 88, and gave a net moment to 14 of the 68 antiferromagnets."}, "notes": ["The moments are spins alone, and a site's is that within a sphere whose radius is about 0.4 of its atom's shortest bond.", "The values with spin–orbit coupling rest on a further run, with no atom moved and the spins started along c. All the others leave it out.", "Nearly all the compounds of Fr from which the hull is built are copies of like elements' compounds, so a missing competing phase is likelier than usual.", "The gap of a halide in r²SCAN+rVV10 is typically 25 to 35% too narrow, by our tests.", "With spin–orbit coupling a gap in r²SCAN+rVV10 is usually too narrow, so it needn't be nearer the real one than the gap without."], "caution": "Some of these results are doubtful; see the notes after them.", "structure": {"cell": {"a": 11.939}, "sites": [["Fr", "8c", 0.25, 0.25, 0.25], ["Li", "4a", 0, 0, 0], ["Gd", "4b", 0.5, 0.5, 0.5], ["I", "24e", 0.2467, 0, 0]], "relaxed_in": "r²SCAN+rVV10", "starting_structure": "a guess, made by putting other elements into another crystal's structure, with its cell estimated from like compounds, by learned potentials and a fit to DFT's volumes"}, "values": {"magnetic_order": "ferromagnetic", "kind_of_order_is_decided_in_this_method": false, "net_moment_μB_per_formula_unit": 7.0, "magnetisation_T": 0.19, "site_moments_μB": {"Gd": 7.0}, "with_spin_orbit": {"sizes_of_spin_moments_μB": {"Gd": 6.97}, "net_spin_moment_μB_per_formula_unit": 6.97}, "without_it_on_the_same_k_points": {"sizes_of_spin_moments_μB": {"Gd": 7.0}, "net_spin_moment_μB_per_formula_unit": 7.0}, "list_of_orders": [{"order": "spins opposed in 2/3 of the Gd–Gd pairs at 8.44 Å", "energy_meV_per_magnetic_atom": -0.3}, {"order": "spins opposed in half of the Gd–Gd pairs at 8.44 Å", "energy_meV_per_magnetic_atom": -0.2}, {"order": "parallel spins", "energy_meV_per_magnetic_atom": 0}]}, "ground_state": {"method": "r²SCAN+rVV10", "program": "dft", "energy_above_hull_meV_per_atom": 0}, "notes_on_the_results": {"notes": ["By their coarse meshes of k-points, the list's energies can be several meV off.", "The magnetic order is undecided, since the lowest states are too close to rank with confidence. One of them has opposed spins and no net moment, and the values are for another. The spins lie 8.4 Å or more apart and hardly couple, so they would be paramagnetic at all but the lowest temperatures.", "No state is clearly lower than this one, of those found from three collinear starts. The list's distances and energies, per Gd, are from rougher runs with fewer k-points, on the structure relaxed from parallel spins. With the full k-points, and relaxed only where that promised a gain, the best other state lies 0.2 meV per Gd lower. That is so slight that parallel spins are shown by convention."]}}